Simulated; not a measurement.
{"material": "P2₁/m NbSe₃(001) on Pnna GeAsSe(001)", "family": "metals on semiconductors and insulators", "design": {"substrate": "GeAsSe", "film": "NbSe3", "fit": 1}, "method": "One abrupt interface between two stoichiometric slabs in vacuum, at 0 K, with the film strained to the substrate. Indices are on the axes of each space group's standard setting. Each crystal was relaxed beforehand in r²SCAN+rVV10 in VASP. The learned potential PET-MAD ranked its faces and endings, and with D3 chose the arrangement, and but for magnetic metals and some other magnets set the film's thinning and inner displacements and each slab's far face, which DFT holds as they are. r²SCAN+rVV10 in our DFT code (PAW, 480 eV, dipole correction) relaxed up to 6 Å on each side of the interface, and the same atoms of each slab alone, for up to three pairs of endings. The values are those of the pair whose joined cell has the lowest energy in that DFT, once their unlike far faces are allowed for. The joined cells have the same atoms, and what one far face costs more than another is taken from single points of the same method, on slabs as wide as one repeat of the ending, which have those far faces, as the potential relaxed them, under the same top. Band edges are those of the unstrained bulk crystals in HSE06, plus any spin–orbit shift, lined up by the atoms' potentials in each slab's middle, and followed to the interface along any field there. The spin–orbit shifts of GeAsSe are from r²SCAN in VASP.", "check_against_measurements": {"summary": "The barriers were compared with published measurements on 249 pairs, whatever face was measured and with a pair's two barriers related by its measured gap, and were 0.45 eV off for electrons and 0.53 for holes (root mean square), with the largest misses on wide gaps. Their differences between two substrates under one metal beat predicting none, though for electrons only narrowly without the gaps of over 5 eV, but those between two metals on one substrate didn't: they were 0.44 eV off against 0.38, though 70% of those measured at 0.2 eV or more had the right sign. The works were compared with those of 62 pairs, mostly from liquid drops on ceramics or glass and then raised by 28% (the median by which the solid metals' calculated surface energies exceed their liquids' measured surface tensions), and were 0.76 J/m² too high on average, most of all on nitrides, SiC and diamond, and their differences were worse than predicting none (1.04 against 0.54 J/m²). The dipole is unchecked. Where two metals' barriers were calculated to differ by 0.65 eV or more, the measured difference was typically a third of that, so a ranking of metals is the calculation's, and may not hold in real contacts. The 25 electron barriers that were calculated at 0.6 eV or less, with 1.5 eV or more for holes, were 0.5 eV too low on average. About a fifth of the library was added after this comparison: most of its magnets, ordered alloys and semimetals, every crystal of over 24 atoms, and those with Pr, Nd or a noble gas. Eleven electron barriers with those metals, seven of them Cr's, were then 0.77 eV off, or 0.43 without Cr on BN, which was 2.2 eV too low. Three more were stopped unfinished.", "properties": {"electron barrier": {"bar": "missed, with an error in a change of substrate of 0.63 eV, against a bar of 0.40 and 1.31 for predicting no change", "least_change_taken_as_resolved": "0.65 eV"}, "hole barrier": {"bar": "missed, with an error in a change of substrate of 0.80 eV, against a bar of 0.40 and 1.71 for predicting no change", "least_change_taken_as_resolved": "0.8 eV"}}, "failed": {"a barrier's change between two metals on one substrate": "an error of 0.44 eV, against a bar of 0.40 and 0.38 for predicting no change", "work of separation": "an error in a change of 1.04 J/m², against a bar of 0.45 and 0.54 for predicting no change"}}, "known_limit": "Against measurements of liquid metals on crystals with a gap, this method's works of separation did worse than predicting no change. They are those of ideal, clean faces, and can be many times the measured ones, above all on diamond, SiC and nitrides.", "warnings": ["Nothing tests how far the two crystals would react in time, or whether this interface could be grown. Other faces, endings or oxygen contents can give very different values."], "caution": "Some of these results are doubtful; see the notes after them.", "substrate": {"formula": "GeAsSe", "space_group": "Pnna", "lattice_lengths_A": [5.091, 10.189, 11.843], "face": "(001)", "cells_in_the_ending": 1, "outer_planes_before_relaxing": "As₂Se₂, Ge₃ at 1.6 Å, Ge at 1.8 Å", "on_the_relaxed_bare_face": "each element's outermost atom lies at a depth of 0.0 Å for Se, 0.3 Å for As and 1.5 Å for Ge", "hse06_gap_eV": 2.21, "r2scan_rvv10_gap_without_spin_orbit_coupling_eV": 1.83, "spin_orbit_coupling_included": true, "bare_ionisation_energy_eV": 6.01, "bare_electron_affinity_eV": 3.8}, "film": {"formula": "NbSe3", "space_group": "P2_1/m", "lattice_lengths_A": [10.082, 3.496, 15.575], "face": "(001)", "cells_in_the_ending": 1, "outer_planes_before_relaxing": "Se, Se₂ at 0.5 Å, Nb at 1.0 Å, Nb at 2.3 Å", "on_the_relaxed_bare_face": "each element's outermost atom lies at a depth of 0.0 Å for Se and 1.4 Å for Nb", "note": "The lattice lengths are the unstrained crystal's, and the bare levels the strained film's.", "bare_work_function_eV": 5.35}, "fit": "3 cells of NbSe₃(001) on 2 of GeAsSe(001), with [100] along [100], in 103.7 Å² and 168 atoms; the film is strained by +1.0% and −2.9% in the plane and +1.2% along its normal", "values": {"electron_barrier_eV": 1.41, "hole_barrier_eV": 0.8, "work_of_separation_J_per_m2": 0.26, "shortest_distance_across_A": 3.35, "interface_dipole_eV": 0.13}, "standard_errors": {}, "definitions": {"electron_barrier_eV": "The substrate's conduction edge less the Fermi level.", "hole_barrier_eV": "The Fermi level less the substrate's valence edge.", "work_of_separation_J_per_m2": "The energy to part the interface into two relaxed slabs, with the film still strained.", "shortest_distance_across_A": "The shortest distance between an atom of the substrate and one of the film.", "interface_dipole_eV": "How far joining raises the film's levels against the substrate's, from where a common vacuum level puts them."}, "search": ["the learned potential PET-MAD, with D3's dispersion, relaxed 32 placings of 2 pairs of endings, and has a work of separation of 0.28 J/m² for this one", "GeAsSe ends, before relaxing and in one cell of its face, in As₂Se₂, Ge₃ at 1.6 Å, Ge at 1.8 Å", "NbSe₃ ends, before relaxing and in one cell of its face, in Se, Se₂ at 0.5 Å, Nb at 1.0 Å, Nb at 2.3 Å"], "other_endings": ["in the same DFT with NbSe₃ ending in Se₃, Nb at 0.8 Å, Nb at 2.0 Å, Se₃ at 2.6 Å, which ranks 0.19 J/m² behind: electron barrier 0.89 eV, hole barrier 1.33 eV, dipole +0.00 eV and work of separation 0.28 J/m², with a bare work function of 4.69 eV for NbSe₃ and Se–Se nearest across (its joined cell's furthest atom, of Se, moved 1.15 Å; less sure, for a rearranged bare slab)"], "bonding": "shortest distance across 3.35 Å (Se–Se, the film's atom first); contacts within 1.17 times their covalent radii and 0.7 Å of both atoms' shortest: none", "structure": {"cell_A": [[10.182, 0.0, 0.0], [0.0, 10.189, 0.0], [0.0, 0.0, 50.4]], "symbols": "Se Se As As Ge Ge Ge Ge As As Se Se Se Se As As Ge Ge Ge Ge As As Se Se Se Se As As Ge Ge Ge Ge As As Se Se Se Se As As Ge Ge Ge Ge As As Se Se Se Se As As Ge Ge Ge Ge As As Se Se Se Se As As Ge Ge Ge Ge As As Se Se Se Se As As Ge Ge Ge Ge As As Se Se Se Se As As Ge Ge Ge Ge As As Se Se Se Se Se Nb Nb Se Se Se Se Se Se Nb Nb Se Se Se Se Se Se Nb Nb Se Se Se Se Se Se Nb Nb Se Se Se Se Se Se Nb Nb Se Se Se Se Se Se Nb Nb Se Se Se Se Se Se Nb Nb Se Se Se Se Se Se Nb Nb Se Se Se Se Se Se Nb Nb Se Se Se", "substrate_atoms": 96, "positions_from_the_learned_potential_A": [[4.74, 1.58, 6.63], [2.9, 8.61, 6.63], [0.4, 5.96, 6.91], [2.15, 4.23, 6.91], [3.82, 10.19, 8.11], [1.52, 7.64, 8.31], [1.03, 2.56, 8.31], [3.82, 5.1, 8.51], [0.41, 9.31, 9.71], [2.15, 0.88, 9.71], [4.72, 3.49, 9.99], [2.92, 6.7, 9.99], [0.36, 6.69, 12.61], [2.18, 3.5, 12.61], [4.69, 0.87, 12.84], [2.95, 9.32, 12.84], [1.27, 5.09, 14.09], [3.6, 2.55, 14.27], [4.04, 7.64, 14.27], [1.27, 0.0, 14.45], [4.69, 4.22, 15.7], [2.95, 5.97, 15.7], [0.36, 8.6, 15.93], [2.18, 1.59, 15.93], [4.73, 1.59, 18.53], [2.91, 8.6, 18.53], [0.4, 5.97, 18.77], [2.15, 4.22, 18.77], [3.82, 0.0, 20.02], [1.5, 7.64, 20.19], [1.05, 2.55, 20.19], [3.82, 5.09, 20.37], [0.4, 9.32, 21.62], [2.15, 0.87, 21.62], [4.73, 3.5, 21.85], [2.91, 6.69, 21.85], [0.44, 6.77, 24.48], [2.22, 3.54, 24.49], [4.68, 0.9, 24.76], [2.95, 9.35, 24.8], [1.31, 5.15, 25.95], [3.59, 2.59, 26.19], [4.09, 7.68, 26.21], [1.27, 0.05, 26.39], [4.73, 4.26, 27.57], [2.97, 5.99, 27.59], [0.33, 8.66, 27.85], [2.19, 1.64, 27.87], [9.83, 1.58, 6.63], [7.99, 8.61, 6.63], [5.49, 5.96, 6.91], [7.24, 4.23, 6.91], [8.91, 10.19, 8.11], [6.61, 7.64, 8.31], [6.12, 2.56, 8.31], [8.91, 5.1, 8.51], [5.5, 9.31, 9.71], [7.24, 0.88, 9.71], [9.81, 3.49, 9.99], [8.02, 6.7, 9.99], [5.46, 6.69, 12.61], [7.27, 3.5, 12.61], [9.78, 0.87, 12.84], [8.04, 9.32, 12.84], [6.36, 5.09, 14.09], [8.69, 2.55, 14.27], [9.13, 7.64, 14.27], [6.36, 0.0, 14.45], [9.78, 4.22, 15.7], [8.04, 5.97, 15.7], [5.46, 8.6, 15.93], [7.27, 1.59, 15.93], [9.82, 1.59, 18.53], [8.0, 8.6, 18.53], [5.49, 5.97, 18.77], [7.24, 4.22, 18.77], [8.91, 0.0, 20.02], [6.59, 7.64, 20.19], [6.14, 2.55, 20.19], [8.91, 5.09, 20.37], [5.49, 9.32, 21.62], [7.24, 0.87, 21.62], [9.82, 3.5, 21.85], [8.0, 6.69, 21.85], [5.46, 6.75, 24.49], [7.28, 3.57, 24.4], [9.81, 0.92, 24.75], [8.07, 9.36, 24.73], [6.37, 5.12, 25.92], [8.68, 2.63, 26.09], [9.18, 7.69, 26.14], [6.39, 0.04, 26.32], [9.81, 4.27, 27.53], [8.05, 6.0, 27.51], [5.53, 8.65, 27.85], [7.23, 1.72, 27.74], [4.74, 8.91, 43.77], [7.69, 0.42, 43.48], [1.24, 8.91, 43.5], [3.05, 0.42, 42.72], [6.64, 8.91, 41.74], [8.63, 0.42, 41.34], [1.9, 8.92, 41.07], [4.89, 0.42, 40.83], [6.84, 8.9, 39.01], [3.19, 8.92, 38.57], [0.32, 0.46, 38.4], [5.11, 0.43, 37.94], [1.23, 8.94, 36.62], [5.98, 8.92, 36.17], [9.42, 0.46, 36.19], [3.08, 0.44, 35.85], [1.17, 8.93, 33.91], [4.97, 8.93, 33.43], [8.37, 0.45, 33.73], [2.98, 0.45, 33.07], [9.3, 8.93, 32.0], [3.88, 8.93, 31.28], [0.97, 0.44, 31.17], [7.92, 0.43, 30.68], [4.74, 5.52, 43.77], [7.69, 7.21, 43.48], [1.24, 5.51, 43.5], [3.05, 7.21, 42.72], [6.64, 5.51, 41.74], [8.63, 7.21, 41.34], [1.9, 5.52, 41.07], [4.89, 7.21, 40.83], [6.84, 5.5, 39.01], [3.19, 5.53, 38.57], [0.32, 7.25, 38.4], [5.11, 7.22, 37.94], [1.23, 5.54, 36.62], [5.98, 5.52, 36.17], [9.42, 7.25, 36.19], [3.08, 7.24, 35.85], [1.16, 5.53, 33.9], [4.98, 5.53, 33.45], [8.36, 7.23, 33.72], [2.99, 7.22, 33.08], [9.29, 5.54, 31.96], [3.92, 5.54, 31.29], [0.99, 7.22, 31.18], [7.99, 7.25, 30.59], [4.74, 2.12, 43.77], [7.69, 3.82, 43.48], [1.24, 2.12, 43.5], [3.05, 3.82, 42.72], [6.64, 2.12, 41.74], [8.63, 3.81, 41.34], [1.9, 2.12, 41.07], [4.89, 3.81, 40.83], [6.84, 2.11, 39.01], [3.19, 2.13, 38.57], [0.32, 3.85, 38.4], [5.11, 3.83, 37.94], [1.23, 2.15, 36.62], [5.98, 2.12, 36.17], [9.42, 3.86, 36.19], [3.08, 3.84, 35.85], [1.16, 2.15, 33.9], [4.98, 2.14, 33.44], [8.35, 3.84, 33.7], [2.99, 3.84, 33.07], [9.28, 2.16, 31.97], [3.91, 2.14, 31.28], [0.99, 3.84, 31.15], [8.0, 3.84, 30.53]], "relaxed_positions_A": [[4.74, 1.58, 6.63], [2.9, 8.61, 6.63], [0.4, 5.96, 6.91], [2.15, 4.23, 6.91], [3.82, 10.19, 8.11], [1.52, 7.64, 8.31], [1.03, 2.56, 8.31], [3.82, 5.1, 8.51], [0.41, 9.31, 9.71], [2.15, 0.88, 9.71], [4.72, 3.49, 9.99], [2.92, 6.7, 9.99], [0.36, 6.69, 12.61], [2.18, 3.5, 12.61], [4.69, 0.87, 12.84], [2.95, 9.32, 12.84], [1.27, 5.09, 14.09], [3.6, 2.55, 14.27], [4.04, 7.64, 14.27], [1.27, 0.0, 14.45], [4.69, 4.22, 15.7], [2.95, 5.97, 15.7], [0.36, 8.6, 15.93], [2.18, 1.59, 15.93], [4.73, 1.59, 18.53], [2.91, 8.6, 18.53], [0.4, 5.97, 18.77], [2.15, 4.22, 18.77], [3.82, 0.0, 20.02], [1.5, 7.64, 20.19], [1.05, 2.55, 20.19], [3.82, 5.09, 20.37], [0.4, 9.32, 21.62], [2.15, 0.87, 21.62], [4.73, 3.5, 21.85], [2.91, 6.69, 21.85], [0.43, 6.79, 24.49], [2.22, 3.55, 24.49], [4.67, 0.9, 24.74], [2.93, 9.35, 24.79], [1.3, 5.16, 25.95], [3.6, 2.59, 26.17], [4.06, 7.69, 26.2], [1.26, 0.06, 26.39], [4.74, 4.27, 27.56], [2.97, 5.99, 27.59], [0.31, 8.67, 27.86], [2.2, 1.66, 27.86], [9.83, 1.58, 6.63], [7.99, 8.61, 6.63], [5.49, 5.96, 6.91], [7.24, 4.23, 6.91], [8.91, 10.19, 8.11], [6.61, 7.64, 8.31], [6.12, 2.56, 8.31], [8.91, 5.1, 8.51], [5.5, 9.31, 9.71], [7.24, 0.88, 9.71], [9.81, 3.49, 9.99], [8.02, 6.7, 9.99], [5.46, 6.69, 12.61], [7.27, 3.5, 12.61], [9.78, 0.87, 12.84], [8.04, 9.32, 12.84], [6.36, 5.09, 14.09], [8.69, 2.55, 14.27], [9.13, 7.64, 14.27], [6.36, 0.0, 14.45], [9.78, 4.22, 15.7], [8.04, 5.97, 15.7], [5.46, 8.6, 15.93], [7.27, 1.59, 15.93], [9.82, 1.59, 18.53], [8.0, 8.6, 18.53], [5.49, 5.97, 18.77], [7.24, 4.22, 18.77], [8.91, 0.0, 20.02], [6.59, 7.64, 20.19], [6.14, 2.55, 20.19], [8.91, 5.09, 20.37], [5.49, 9.32, 21.62], [7.24, 0.87, 21.62], [9.82, 3.5, 21.85], [8.0, 6.69, 21.85], [5.43, 6.76, 24.48], [7.29, 3.57, 24.38], [9.81, 0.92, 24.74], [8.06, 9.37, 24.72], [6.37, 5.13, 25.89], [8.69, 2.64, 26.07], [9.15, 7.69, 26.14], [6.38, 0.06, 26.31], [9.8, 4.28, 27.53], [8.03, 5.99, 27.5], [5.5, 8.66, 27.84], [7.23, 1.74, 27.72], [4.75, 8.89, 43.78], [7.71, 0.4, 43.49], [1.26, 8.89, 43.52], [3.07, 0.4, 42.73], [6.66, 8.89, 41.75], [8.65, 0.39, 41.35], [1.92, 8.89, 41.08], [4.91, 0.4, 40.84], [6.85, 8.88, 39.02], [3.21, 8.9, 38.58], [0.34, 0.43, 38.41], [5.13, 0.41, 37.95], [1.25, 8.92, 36.63], [6.0, 8.89, 36.18], [9.44, 0.44, 36.2], [3.1, 0.42, 35.86], [1.17, 8.92, 33.92], [4.98, 8.92, 33.43], [8.41, 0.43, 33.75], [2.99, 0.44, 33.07], [9.32, 8.9, 32.0], [3.88, 8.92, 31.28], [0.99, 0.42, 31.17], [7.92, 0.39, 30.7], [4.75, 5.5, 43.78], [7.71, 7.19, 43.49], [1.26, 5.49, 43.52], [3.07, 7.19, 42.73], [6.66, 5.49, 41.75], [8.65, 7.19, 41.35], [1.92, 5.5, 41.08], [4.91, 7.19, 40.84], [6.85, 5.48, 39.02], [3.21, 5.5, 38.58], [0.34, 7.23, 38.41], [5.13, 7.2, 37.95], [1.25, 5.52, 36.63], [6.0, 5.5, 36.18], [9.44, 7.23, 36.2], [3.1, 7.21, 35.86], [1.17, 5.52, 33.92], [4.99, 5.52, 33.44], [8.4, 7.21, 33.74], [2.99, 7.21, 33.07], [9.32, 5.51, 31.97], [3.91, 5.52, 31.28], [1.01, 7.21, 31.17], [7.96, 7.2, 30.64], [4.75, 2.1, 43.78], [7.71, 3.79, 43.49], [1.26, 2.1, 43.52], [3.07, 3.79, 42.73], [6.66, 2.09, 41.75], [8.65, 3.79, 41.35], [1.92, 2.1, 41.08], [4.91, 3.79, 40.84], [6.85, 2.09, 39.02], [3.21, 2.11, 38.58], [0.34, 3.83, 38.41], [5.13, 3.81, 37.95], [1.25, 2.13, 36.63], [6.0, 2.1, 36.18], [9.44, 3.83, 36.2], [3.1, 3.82, 35.86], [1.17, 2.13, 33.92], [4.99, 2.12, 33.42], [8.4, 3.82, 33.73], [2.99, 3.82, 33.06], [9.31, 2.12, 31.97], [3.91, 2.13, 31.27], [1.0, 3.82, 31.15], [7.97, 3.8, 30.59]], "largest_force_eV_per_A": 0.068}, "notes_on_the_results": {"warnings": ["The comparison with measurements ranked the pairs of endings by their works of separation less the learned potential's costs of cutting their faces, and wasn't repeated with this ranking.", "The comparison with measurements had no search of the whole zone, and took every spin–orbit shift from r²SCAN, so it doesn't test how the edges of GeAsSe are found here."]}, "run_times": ["structure search with the learned potential PET-MAD and D3 (168 atoms): 287 s on 16 vCPUs (Intel Xeon).", "r²SCAN+rVV10 potentials and edges of a bulk crystal in our DFT code (24 atoms): 32 s on 16 vCPUs (Intel Xeon).", "HSE06 band edges of a bulk crystal in our DFT code (24 atoms): 33 s on 60 vCPUs (Intel Xeon).", "r²SCAN+rVV10 relaxation of a slab in our DFT code, 5 runs (72 to 168 atoms): 63 to 1,002 s each on 16 vCPUs (AMD EPYC).", "r²SCAN+rVV10 single point of a slab in our DFT code, 2 runs (168 atoms): 366 to 454 s each on 60 vCPUs (AMD EPYC, Intel Xeon).", "r²SCAN+rVV10 single point of a slab in our DFT code, 3 runs (72 to 96 atoms): 97 to 266 s each on 16 vCPUs (AMD EPYC, Intel Xeon).", "r²SCAN+rVV10 single points of two or three slabs that differ in their far faces, for the ranking, in our DFT code (24 to 48 atoms): 394 s on 16 vCPUs (Intel Xeon).", "HSE06 band edges of GeAsSe, at listed points and over the zone, in our DFT code (24 atoms): 42 s on 16 vCPUs (Intel Xeon)."]}